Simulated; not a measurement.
{"formula": "Cs3Rh2O6", "space_group": "R-3", "property": "plasma frequency and Fermi velocity", "method": {"name": "r²SCAN", "program": "The DFT code and BoltzTraP2 26.3.1", "known_error": "In our tests on 28 metals, its plasma frequencies missed the measured ones by 13% in the median and were mostly too high, most of all in the magnets Fe and FeSn, at 1.7 and 2.6 times the measured."}, "notes": ["BoltzTraP2 interpolated the bands from 6360 irreducible k-points. The sums over the Fermi surface are at 300 K, without spin–orbit coupling. The plasma frequency is Drude's, unscreened. All electrons are taken to have one mean free path λ, which isn't calculated. Correlations that make electrons heavier are left out.", "These are the figures of the magnetic order that is given, and can change much with that order.", "The remaining notes are on the crystal's structure and ground state.", "Without a U, r²SCAN can turn an insulating oxide or halide with moments into a metal.", "r²SCAN can give a metal moments that are too large, or that the real one lacks, and can choose the wrong order."], "caution": "Some of these results are doubtful; see the notes after them.", "structure": {"cell": {"a": 11.882, "c": 10.546}, "sites": [["Cs", "18f", 0.0288, 0.4026, 0.3249], ["Rh", "3a", 0, 0, 0], ["Rh", "3b", 0, 0, 0.5], ["Rh", "6c", 0, 0, 0.2499], ["O", "18f", 0.021, 0.1356, 0.3765], ["O", "18f", 0.0317, 0.1381, 0.8743]], "relaxed_in": "r²SCAN", "starting_structure": "a guess, made by putting other elements into another crystal's structure, and relaxing or resizing it with learned potentials"}, "values": {"plasma_frequency_eV": 0.89, "rms_fermi_velocity_1e5_m_per_s": 2.36, "resistivity_times_mean_free_path_1e-16_ohm_m2": 163, "lowest_plasma_frequency_eV": 0.12, "highest_plasma_frequency_eV": 1.53, "resistivity_times_mean_free_path_along_best_axis_1e-16_ohm_m2": 55.7, "resistivity_times_mean_free_path_along_worst_axis_1e-16_ohm_m2": null, "spin_polarisation_of_current_percent": -100}, "ground_state": {"method": "r²SCAN", "program": "dft", "energy_above_hull_meV_per_atom": 0, "magnetic_order": "ferromagnetic", "kind_of_order_is_decided_in_this_method": false}, "notes_on_the_results": {"notes": ["The plasma frequency is 0.12 eV in the ab plane and 1.53 along c, with a root mean square of 0.89.", "The resistivity times λ is 4400 × 10⁻¹⁶ Ω m² in the ab plane and 55.7 along c, with a harmonic mean of 163. A product of over 999 isn't given as a value, since it is only rough, and the k-mesh's noise can make it far too low.", "The mean plasma frequency is 0.01 eV for the majority spin and 0.89 eV for the minority spin, which add in squares. In these sums the two spins have 0.00 and 0.11 states per eV and atom. With one relaxation time, the current's spin polarisation is 100%, in favour of the minority spin.", "A plasma frequency under 0.2 eV may be mostly the k-mesh's noise.", "Its free electrons move almost only along one direction. Such a metal often opens a gap by a Peierls distortion, which needs a larger cell or less symmetry than the relaxation allows.", "In this method it has few carriers, whose number rests on a slight overlap of the bands, so these figures are only rough.", "The remaining notes are on the crystal's structure and ground state.", "The magnetic order is undecided, since an order that lay near or below parallel spins in rougher runs has no final run on this structure.", "A distortion to a lower symmetry shifts atoms by up to 0.03 Å, which is averaged out in the structure that is given.", "The ground state leaves out spin–orbit coupling, which is strong on Rh, and can change or remove the moments, and with them the order and any gap."]}, "run_times": {"this_property": ["r²SCAN single point with band energies, 27 runs (22 atoms, 250 k-points, spin-polarised): from 73 s (bands at 34 k-points) to 6.6 min (bands at 489 k-points) on 16 vCPUs, summing to 1.7 h.", "BoltzTraP2, band interpolation and Boltzmann transport, 5 runs (22 atoms, 10 bands): from 2 s (34 irreducible k-points) to 17 s (1,894 irreducible k-points) on 4 vCPUs (AMD EPYC), summing to 30 s.", "BoltzTraP2, band interpolation and Boltzmann transport (22 atoms, 10 bands, 6,360 irreducible k-points): 1.8 min on 32 vCPUs (Intel Xeon).", "Together these used 28 vCPU-hours."]}}